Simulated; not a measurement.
{"series": "Adsorption of chlorinating gases on hydroxylated β-Ga₂O₃(010), with 5.8 terminal OH and 5.8 bridging OH per nm²", "what_changes": "the gas", "about": "These values are gathered from the members' own records, and the series may have further members that aren't given here. A pair of members is compared in the methods that have both. The methods disagree on it if two put it in opposite orders, each by more than any stated margin, and it's otherwise too close to tell if one is within that margin. Signs are counted likewise. A percentage is null where the mean size is within the margin. Agreement between methods doesn't show that they're right.", "quantities": [{"quantity": "adsorption energy, in eV", "methods_and_checks": ["Plane-wave PAW DFT, with one adsorbate in a periodic slab's cell. A learned potential proposed the poses, r²SCAN+rVV10 relaxed the best, and the other functionals took its lowest structure, which they relaxed again on metals and left as it was elsewhere, so another form may be lower in them. Each value is for the lowest structure found in which the adsorbate stays whole, counted from the clean slab and the free adsorbate, and is negative for binding. A member that reacted in every start, or in effect in its lowest structure, is missing. Reactions weren't searched for and no barrier was calculated, so a member with no remark on a lower product may be only metastable too. Members can also differ in their cell, as each one's coverage shows, and unlike surfaces in their slab's thickness and in how fully they're ended."], "members": [{"member": "HCl", "note": "0.7 per nm²; hydrogen-bonded; counted from a metastable form of the clean slab; the search also met a lower product of a reaction, at -1.44 eV in r²SCAN+rVV10; its class is unchecked against measurements", "r²SCAN+rVV10": -0.54, "rev-vdW-DF2": -0.48, "RPBE-D3": -0.48, "HSE06-D3": -0.53, "ωB97M-V": -0.41}, {"member": "Cl2", "note": "0.7 per nm²; Cl partly bonded to the surface's O at 2.15 Å, hydrogen-bonded; counted from a metastable form of the clean slab; its class is unchecked against measurements", "r²SCAN+rVV10": -0.55, "rev-vdW-DF2": -0.45, "RPBE-D3": -0.39, "HSE06-D3": -0.34, "ωB97M-V": -0.17}, {"member": "BCl3", "note": "0.7 per nm²; B bonded to the surface's O at 1.40 Å, hydrogen-bonded, with 1 O–H bond of the slab opened; counted from a metastable form of the clean slab; its class is unchecked against measurements", "r²SCAN+rVV10": -1.64, "rev-vdW-DF2": -1.38, "RPBE-D3": -1.07, "HSE06-D3": -1.71, "ωB97M-V": -1.6}], "agreement": {"margin": 0.05, "all methods": {"on_each_member's_sign": {"agree": 3, "disagree": 0}, "on_each_pair's_order": {"agree": 2, "disagree": 0, "too_close_to_tell": 1}}, "rev-vdW-DF2 against r²SCAN+rVV10": {"on_each_member's_sign": {"agree": 3, "disagree": 0}, "on_each_pair's_order": {"agree": 2, "disagree": 0, "too_close_to_tell": 1}, "mean_difference": 0.14, "mean_absolute_difference_as_percent_of_the_mean_size": 15.4, "mean_absolute_difference_in_changes_between_members_as_percent_of_their_mean_size": 18.2}, "RPBE-D3 against r²SCAN+rVV10": {"on_each_member's_sign": {"agree": 3, "disagree": 0}, "on_each_pair's_order": {"agree": 2, "disagree": 0, "too_close_to_tell": 1}, "mean_difference": 0.263, "mean_absolute_difference_as_percent_of_the_mean_size": 28.9, "mean_absolute_difference_in_changes_between_members_as_percent_of_their_mean_size": 46.4}, "HSE06-D3 against r²SCAN+rVV10": {"on_each_member's_sign": {"agree": 3, "disagree": 0}, "on_each_pair's_order": {"agree": 2, "disagree": 0, "too_close_to_tell": 1}, "mean_difference": 0.05, "mean_absolute_difference_as_percent_of_the_mean_size": 10.6, "mean_absolute_difference_in_changes_between_members_as_percent_of_their_mean_size": 25.5}, "ωB97M-V against r²SCAN+rVV10": {"on_each_member's_sign": {"agree": 3, "disagree": 0}, "on_each_pair's_order": {"agree": 2, "disagree": 0, "too_close_to_tell": 1}, "mean_difference": 0.183, "mean_absolute_difference_as_percent_of_the_mean_size": 20.1, "mean_absolute_difference_in_changes_between_members_as_percent_of_their_mean_size": 30.9}}}]}